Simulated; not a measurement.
{"material": "Pmc2₁ AlGaN₂(010) [wurtzite (10-10)] on P4₂/mnm SnO₂(110)", "family": "junctions of semiconductors and insulators", "design": {"substrate": "SnO2", "film": "AlGaN2", "fit": 1}, "method": "One abrupt interface between two stoichiometric slabs in vacuum, at 0 K, with the film strained to the substrate. Indices are on the axes of each space group's standard setting. Each crystal was relaxed beforehand in r²SCAN+rVV10 in VASP. The learned potential PET-MAD ranked its faces and endings, and with D3 chose the arrangement, and but for magnetic metals and some other magnets set the film's thinning and inner displacements and each slab's far face, which DFT holds as they are. r²SCAN+rVV10 in our DFT code (PAW, 480 eV, dipole correction) relaxed up to 6 Å on each side of the interface, and the same atoms of each slab alone, for up to three pairs of endings. The values are those of the pair with the highest work of separation less the cost of its two cuts, which is the potential's less what the bare slabs gain in DFT. Band edges are those of the unstrained bulk crystals in HSE06, plus any spin–orbit shift from r²SCAN in VASP, lined up by the atoms' potentials in each slab's middle, and followed to the interface along any field there.", "check_against_measurements": {"summary": "The valence offsets were compared with published measurements on 103 pairs, whatever face was measured, and the conduction offsets on 40, many of them derived from measured gaps. They were 0.91 and 0.93 eV off (root mean square). Half of the valence offsets were within 0.38 eV, but 19 missed by over 1 eV, and the worst by 3.9 eV. Sorted afterwards, those with a face that is said to be made neutral by a partly filled plane, or with a warning of a field, did no better than predicting no change, and those with a gap of over 6 eV were about 1.2 eV off. The work and the dipole are unchecked. About a fifth of the library was added after this comparison: most of its magnets, ordered alloys and semimetals, every crystal of over 24 atoms, and those with Pr, Nd or a noble gas.", "properties": {"valence offset": {"bar": "missed, with a mean error in a change of 0.92 eV, against a bar of 0.35 and 1.76 for predicting no change", "least_change_taken_as_resolved": "0.95 eV"}, "conduction offset": {"bar": "missed, with a mean error in a change of 0.70 eV, against a bar of 0.35 and 1.42 for predicting no change", "least_change_taken_as_resolved": "0.95 eV"}}}, "warnings": ["Under this face, AlGaN₂'s ordered cell has planes with unlike shares of Ga and Al, where a random alloy's are alike. So its bare levels and the values belong to this ordering and ending, and needn't be the alloy's.", "AlGaN₂ is a small ordered cell, which stands for a crystal whose mixed atoms are usually disordered. Its gap and band edges may differ from a random one's by a few tenths of an eV.", "Nothing tests how far the two crystals would react in time, or whether this interface could be grown. Other faces, endings or oxygen contents can give very different values."], "substrate": {"formula": "SnO2", "space_group": "P4_2/mnm", "lattice_lengths_A": [4.752, 4.752, 3.205], "face": "(110)", "cells_in_the_ending": 1, "outer_planes_before_relaxing": "O, Sn₂O₂ at 1.3 Å, O at 2.6 Å", "on_the_relaxed_bare_face": "each element's outermost atom lies at a depth of 0.0 Å for O and 1.2 Å for Sn", "hse06_gap_eV": 2.85, "r2scan_rvv10_gap_without_spin_orbit_coupling_eV": 1.75, "spin_orbit_coupling_included": true, "bare_ionisation_energy_eV": 9.12, "bare_electron_affinity_eV": 6.27}, "film": {"formula": "AlGaN2", "space_group": "Pmc2_1", "lattice_lengths_A": [3.141, 5.435, 5.088], "face": "(010)", "cells_in_the_ending": 1, "outer_planes_before_relaxing": "GaN, AlN at 0.9 Å, AlN at 2.7 Å", "on_the_relaxed_bare_face": "each element's outermost atom lies at a depth of 0.0 Å for N, 0.2 Å for Ga and 0.7 Å for Al", "note": "The lattice lengths are the unstrained crystal's, and the bare levels the strained film's.", "hse06_gap_eV": 4.39, "r2scan_rvv10_gap_without_spin_orbit_coupling_eV": 3.55, "spin_orbit_coupling_included": true, "bare_ionisation_energy_eV": 6.81, "bare_electron_affinity_eV": 2.42}, "fit": "4 cells of AlGaN₂(010) on 3 of SnO₂(110), with [100] along [001], in 64.6 Å² and 236 atoms; the film is strained by +2.0% and −0.9% in the plane and −0.3% along its normal", "values": {"valence_offset_eV": 1.26, "conduction_offset_eV": 2.79, "work_of_separation_J_per_m2": 1.41, "shortest_distance_across_A": 1.83, "interface_dipole_eV": -1.06, "alignment": "staggered (type II), with the lower conduction edge in SnO₂ and the higher valence edge in AlGaN₂"}, "standard_errors": {}, "definitions": {"valence_offset_eV": "The film's valence edge less the substrate's.", "conduction_offset_eV": "The film's conduction edge less the substrate's.", "work_of_separation_J_per_m2": "The energy to part the interface into two relaxed slabs, with the film still strained.", "shortest_distance_across_A": "The shortest distance between an atom of the substrate and one of the film.", "interface_dipole_eV": "How far joining raises the film's levels against the substrate's, from where a common vacuum level puts them."}, "search": ["the learned potential PET-MAD, with D3's dispersion, relaxed 32 placings, and has a work of separation of 1.35 J/m² for this one", "SnO₂ ends, before relaxing and in one cell of its face, in O, Sn₂O₂ at 1.3 Å, O at 2.6 Å", "AlGaN₂ ends, before relaxing and in one cell of its face, in GaN, AlN at 0.9 Å, AlN at 2.7 Å", "AlGaN₂'s indices are on its ordered cell's axes, and its (010) is the (10-10) face of its parent wurtzite"], "other_endings": [], "bonding": "shortest distance across 1.83 Å (Ga–O, the film's atom first); contacts within 1.17 times their covalent radii and 0.7 Å of both atoms' shortest: Ga–O 4.6 per nm² at 1.83–1.97 Å, N–Sn 3.1 per nm² at 2.30–2.41 Å", "structure": {"cell_A": [[3.205, 0.0, 0.0], [0.0, 20.161, 0.0], [0.0, 0.0, 53.76]], "symbols": "O Sn Sn O O O O Sn Sn O O O O Sn Sn O O O O Sn Sn O O O O Sn Sn O O O O Sn Sn O O O O Sn Sn O O O O Sn Sn O O O O Sn Sn O O O O Sn Sn O O O O Sn Sn O O O O Sn Sn O O O O Sn Sn O O O O Sn Sn O O O O Sn Sn O O O O Sn Sn O O O O Sn Sn O O O O Sn Sn O O O Ga N Al N N Al N Ga Ga N Al N N Al N Ga Ga N Al N N Al N Ga Ga N Al N N Al N Ga Ga N Al N N Al N Ga Ga N Al N N Al N Ga Ga N Al N N Al N Ga Ga N Al N N Al N Ga Ga N Al N N Al N Ga Ga N Al N N Al N Ga Ga N Al N N Al N Ga Ga N Al N N Al N Ga Ga N Al N N Al N Ga Ga N Al N N Al N Ga Ga N Al N N Al N Ga Ga N Al N N Al N Ga", "substrate_atoms": 108, "positions_from_the_learned_potential_A": [[3.2, 6.72, 6.56], [3.2, 3.36, 8.0], [1.6, 6.72, 7.73], [1.6, 2.11, 7.73], [1.6, 4.6, 7.73], [0.0, 6.72, 9.17], [3.2, 3.36, 9.99], [3.2, 20.16, 11.22], [1.6, 3.36, 11.31], [1.6, 5.4, 11.27], [1.6, 1.31, 11.27], [0.0, 3.36, 12.57], [0.0, 0.0, 13.31], [0.0, 3.36, 14.62], [1.6, 0.0, 14.62], [1.6, 2.05, 14.62], [1.6, 4.67, 14.62], [0.0, 0.0, 15.93], [0.0, 3.36, 16.67], [0.0, 0.0, 17.98], [1.6, 3.36, 17.98], [1.6, 5.41, 17.98], [1.6, 1.31, 17.98], [0.0, 3.36, 19.29], [0.0, 0.0, 20.03], [3.2, 3.36, 21.27], [1.6, 0.02, 21.38], [1.6, 2.06, 21.31], [1.6, 4.66, 21.31], [0.0, 0.01, 22.72], [0.0, 3.34, 23.27], [0.0, 0.16, 24.87], [1.6, 3.38, 24.51], [1.6, 5.36, 24.59], [1.6, 1.39, 24.69], [0.0, 3.46, 25.79], [3.2, 13.44, 6.56], [3.2, 10.08, 8.0], [1.6, 13.44, 7.73], [1.6, 8.83, 7.73], [1.6, 11.32, 7.73], [0.0, 13.44, 9.17], [3.2, 10.08, 9.99], [3.2, 6.72, 11.22], [1.6, 10.08, 11.31], [1.6, 12.12, 11.27], [1.6, 8.03, 11.27], [0.0, 10.08, 12.57], [0.0, 6.72, 13.31], [0.0, 10.08, 14.62], [1.6, 6.72, 14.62], [1.6, 8.77, 14.62], [1.6, 11.39, 14.62], [0.0, 6.72, 15.93], [0.0, 10.08, 16.67], [0.0, 6.72, 17.98], [1.6, 10.08, 17.98], [1.6, 12.13, 17.98], [1.6, 8.03, 17.98], [0.0, 10.08, 19.29], [0.0, 6.72, 20.03], [3.2, 10.08, 21.34], [1.6, 6.71, 21.37], [1.6, 8.79, 21.41], [1.6, 11.4, 21.36], [0.0, 6.71, 22.68], [3.2, 10.17, 23.44], [3.2, 6.57, 24.81], [1.6, 9.92, 24.73], [1.6, 12.13, 24.94], [1.6, 7.86, 24.75], [3.2, 9.5, 25.95], [3.2, 0.0, 6.56], [3.2, 16.8, 8.0], [1.6, 20.16, 7.73], [1.6, 15.55, 7.73], [1.6, 18.04, 7.73], [0.0, 20.16, 9.17], [3.2, 16.8, 9.99], [3.2, 13.44, 11.22], [1.6, 16.8, 11.31], [1.6, 18.84, 11.27], [1.6, 14.75, 11.27], [0.0, 16.8, 12.57], [0.0, 13.44, 13.31], [0.0, 16.8, 14.62], [1.6, 13.44, 14.62], [1.6, 15.49, 14.62], [1.6, 18.11, 14.62], [0.0, 13.44, 15.93], [0.0, 16.8, 16.67], [0.0, 13.44, 17.98], [1.6, 16.8, 17.98], [1.6, 18.85, 17.98], [1.6, 14.75, 17.98], [0.0, 16.8, 19.29], [0.0, 13.44, 20.03], [0.0, 16.81, 21.3], [1.6, 13.44, 21.3], [1.6, 15.48, 21.34], [1.6, 18.1, 21.39], [3.2, 13.44, 22.64], [0.0, 16.72, 23.35], [0.0, 13.44, 24.63], [1.6, 16.95, 24.62], [1.6, 19.04, 24.83], [1.6, 14.76, 24.88], [0.0, 17.29, 25.8], [0.0, 0.24, 47.0], [0.0, 18.6, 47.2], [1.61, 18.05, 46.46], [1.61, 16.16, 46.37], [1.61, 18.67, 44.62], [1.61, 0.39, 44.54], [0.0, 16.09, 43.74], [0.0, 18.06, 43.71], [0.0, 0.4, 41.87], [0.0, 18.6, 41.83], [1.61, 18.03, 40.98], [1.61, 16.14, 40.95], [1.61, 18.66, 39.21], [1.61, 0.39, 39.17], [0.0, 16.08, 38.32], [0.0, 18.04, 38.28], [0.0, 0.4, 36.45], [0.0, 18.6, 36.42], [1.61, 18.03, 35.56], [1.61, 16.14, 35.53], [1.61, 18.66, 33.79], [1.61, 0.39, 33.76], [0.0, 16.08, 32.91], [0.0, 18.04, 32.87], [0.0, 0.45, 30.97], [0.0, 18.65, 31.0], [1.61, 18.06, 30.18], [1.61, 16.19, 30.3], [1.61, 18.55, 28.33], [1.61, 0.27, 28.13], [0.0, 15.86, 27.9], [0.0, 17.71, 27.63], [0.0, 15.36, 47.0], [0.0, 13.56, 47.2], [1.61, 13.01, 46.46], [1.61, 11.12, 46.37], [1.61, 13.63, 44.62], [1.61, 15.51, 44.54], [0.0, 11.05, 43.74], [0.0, 13.02, 43.71], [0.0, 15.52, 41.87], [0.0, 13.56, 41.83], [1.61, 12.99, 40.98], [1.61, 11.1, 40.95], [1.61, 13.62, 39.21], [1.61, 15.51, 39.17], [0.0, 11.04, 38.32], [0.0, 13.0, 38.28], [0.0, 15.52, 36.45], [0.0, 13.56, 36.42], [1.61, 12.99, 35.56], [1.61, 11.1, 35.53], [1.61, 13.62, 33.79], [1.61, 15.51, 33.76], [0.0, 11.04, 32.91], [0.0, 13.0, 32.87], [0.0, 15.53, 31.09], [0.0, 13.57, 31.06], [1.61, 12.94, 30.34], [1.61, 11.08, 30.28], [1.6, 13.62, 28.61], [1.61, 15.46, 28.57], [0.0, 11.23, 27.83], [0.0, 13.02, 27.92], [0.0, 10.32, 47.0], [0.0, 8.52, 47.2], [1.61, 7.97, 46.46], [1.61, 6.08, 46.37], [1.61, 8.59, 44.62], [1.61, 10.47, 44.54], [0.0, 6.01, 43.74], [0.0, 7.98, 43.71], [0.0, 10.48, 41.87], [0.0, 8.52, 41.83], [1.61, 7.95, 40.98], [1.61, 6.06, 40.95], [1.61, 8.58, 39.21], [1.61, 10.47, 39.17], [0.0, 6.0, 38.32], [0.0, 7.96, 38.28], [0.0, 10.48, 36.45], [0.0, 8.52, 36.42], [1.61, 7.95, 35.56], [1.61, 6.06, 35.53], [1.61, 8.58, 33.79], [1.61, 10.47, 33.76], [0.0, 6.0, 32.91], [0.0, 7.96, 32.87], [0.0, 10.42, 31.09], [0.0, 8.47, 31.0], [1.61, 7.95, 30.11], [1.6, 6.06, 29.93], [1.6, 8.72, 28.39], [1.61, 10.6, 28.45], [0.0, 6.3, 27.12], [0.0, 8.24, 27.45], [0.0, 5.28, 47.0], [0.0, 3.48, 47.2], [1.61, 2.93, 46.46], [1.61, 1.04, 46.37], [1.61, 3.55, 44.62], [1.61, 5.43, 44.54], [0.0, 0.97, 43.74], [0.0, 2.94, 43.71], [0.0, 5.44, 41.87], [0.0, 3.48, 41.83], [1.61, 2.91, 40.98], [1.61, 1.02, 40.95], [1.61, 3.54, 39.21], [1.61, 5.43, 39.17], [0.0, 0.96, 38.32], [0.0, 2.92, 38.28], [0.0, 5.44, 36.45], [0.0, 3.48, 36.42], [1.61, 2.91, 35.56], [1.61, 1.02, 35.53], [1.61, 3.54, 33.79], [1.61, 5.43, 33.76], [0.0, 0.96, 32.91], [0.0, 2.92, 32.87], [0.0, 5.45, 30.93], [0.0, 3.48, 30.97], [1.61, 2.95, 30.06], [1.61, 1.03, 29.96], [1.6, 3.59, 28.26], [1.61, 5.55, 28.0], [0.0, 0.78, 27.23], [0.0, 2.76, 27.48]], "relaxed_positions_A": [[3.2, 6.72, 6.56], [3.2, 3.36, 8.0], [1.6, 6.72, 7.73], [1.6, 2.11, 7.73], [1.6, 4.6, 7.73], [0.0, 6.72, 9.17], [3.2, 3.36, 9.99], [3.2, 20.16, 11.22], [1.6, 3.36, 11.31], [1.6, 5.4, 11.27], [1.6, 1.31, 11.27], [0.0, 3.36, 12.57], [0.0, 0.0, 13.31], [0.0, 3.36, 14.62], [1.6, 0.0, 14.62], [1.6, 2.05, 14.62], [1.6, 4.67, 14.62], [0.0, 0.0, 15.93], [0.0, 3.36, 16.67], [0.0, 0.0, 17.98], [1.6, 3.36, 17.98], [1.6, 5.41, 17.98], [1.6, 1.31, 17.98], [0.0, 3.36, 19.29], [0.0, 0.0, 20.03], [3.21, 3.36, 21.27], [1.6, 0.02, 21.39], [1.6, 2.06, 21.29], [1.6, 4.66, 21.3], [0.0, 0.02, 22.72], [0.0, 3.34, 23.26], [0.0, 0.16, 24.89], [1.6, 3.38, 24.51], [1.6, 5.36, 24.56], [1.6, 1.4, 24.68], [0.0, 3.47, 25.78], [3.2, 13.44, 6.56], [3.2, 10.08, 8.0], [1.6, 13.44, 7.73], [1.6, 8.83, 7.73], [1.6, 11.32, 7.73], [0.0, 13.44, 9.17], [3.2, 10.08, 9.99], [3.2, 6.72, 11.22], [1.6, 10.08, 11.31], [1.6, 12.12, 11.27], [1.6, 8.03, 11.27], [0.0, 10.08, 12.57], [0.0, 6.72, 13.31], [0.0, 10.08, 14.62], [1.6, 6.72, 14.62], [1.6, 8.77, 14.62], [1.6, 11.39, 14.62], [0.0, 6.72, 15.93], [0.0, 10.08, 16.67], [0.0, 6.72, 17.98], [1.6, 10.08, 17.98], [1.6, 12.13, 17.98], [1.6, 8.03, 17.98], [0.0, 10.08, 19.29], [0.0, 6.72, 20.03], [3.21, 10.08, 21.35], [1.6, 6.71, 21.38], [1.6, 8.79, 21.37], [1.6, 11.4, 21.35], [0.0, 6.72, 22.68], [3.21, 10.12, 23.42], [3.21, 6.57, 24.82], [1.6, 9.93, 24.72], [1.6, 12.09, 24.89], [1.6, 7.86, 24.76], [3.21, 9.53, 25.96], [3.2, 0.0, 6.56], [3.2, 16.8, 8.0], [1.6, 20.16, 7.73], [1.6, 15.55, 7.73], [1.6, 18.04, 7.73], [0.0, 20.16, 9.17], [3.2, 16.8, 9.99], [3.2, 13.44, 11.22], [1.6, 16.8, 11.31], [1.6, 18.84, 11.27], [1.6, 14.75, 11.27], [0.0, 16.8, 12.57], [0.0, 13.44, 13.31], [0.0, 16.8, 14.62], [1.6, 13.44, 14.62], [1.6, 15.49, 14.62], [1.6, 18.11, 14.62], [0.0, 13.44, 15.93], [0.0, 16.8, 16.67], [0.0, 13.44, 17.98], [1.6, 16.8, 17.98], [1.6, 18.85, 17.98], [1.6, 14.75, 17.98], [0.0, 16.8, 19.29], [0.0, 13.44, 20.03], [0.0, 16.81, 21.31], [1.6, 13.44, 21.32], [1.6, 15.49, 21.33], [1.6, 18.1, 21.36], [3.2, 13.44, 22.67], [0.0, 16.76, 23.34], [-0.0, 13.45, 24.68], [1.6, 16.94, 24.62], [1.6, 19.04, 24.81], [1.6, 14.79, 24.84], [0.0, 17.29, 25.79], [-0.0, 0.22, 46.99], [0.0, 18.58, 47.19], [1.6, 18.03, 46.45], [1.6, 16.14, 46.35], [1.6, 18.65, 44.6], [1.6, 0.37, 44.53], [0.0, 16.07, 43.72], [0.0, 18.04, 43.7], [0.0, 0.38, 41.86], [0.0, 18.59, 41.82], [1.6, 18.02, 40.97], [1.6, 16.12, 40.94], [1.6, 18.64, 39.19], [1.6, 0.38, 39.16], [0.0, 16.07, 38.31], [0.0, 18.02, 38.27], [0.0, 0.38, 36.44], [0.0, 18.59, 36.4], [1.6, 18.02, 35.55], [1.6, 16.12, 35.52], [1.6, 18.64, 33.77], [1.6, 0.38, 33.74], [0.0, 16.07, 32.89], [0.0, 18.02, 32.85], [0.0, 0.43, 30.96], [0.0, 18.64, 30.98], [1.6, 18.04, 30.17], [1.6, 16.17, 30.28], [1.6, 18.56, 28.32], [1.6, 0.27, 28.14], [0.0, 15.87, 27.9], [0.0, 17.71, 27.63], [-0.0, 15.34, 46.99], [0.0, 13.54, 47.19], [1.6, 12.99, 46.45], [1.6, 11.1, 46.35], [1.6, 13.61, 44.6], [1.6, 15.49, 44.53], [0.0, 11.03, 43.72], [0.0, 13.0, 43.7], [0.0, 15.5, 41.86], [0.0, 13.55, 41.82], [1.6, 12.98, 40.97], [1.6, 11.08, 40.94], [1.6, 13.6, 39.19], [1.6, 15.5, 39.16], [0.0, 11.03, 38.31], [0.0, 12.98, 38.27], [0.0, 15.5, 36.44], [0.0, 13.55, 36.4], [1.6, 12.98, 35.55], [1.6, 11.08, 35.52], [1.6, 13.6, 33.77], [1.6, 15.5, 33.74], [0.0, 11.03, 32.89], [0.0, 12.98, 32.85], [0.0, 15.51, 31.07], [0.0, 13.55, 31.03], [1.6, 12.93, 30.28], [1.6, 11.07, 30.26], [1.6, 13.6, 28.55], [1.6, 15.43, 28.55], [0.0, 11.23, 27.84], [0.0, 13.03, 27.78], [-0.0, 10.3, 46.99], [0.0, 8.5, 47.19], [1.6, 7.95, 46.45], [1.6, 6.06, 46.35], [1.6, 8.57, 44.6], [1.6, 10.45, 44.53], [0.0, 5.99, 43.72], [0.0, 7.96, 43.7], [0.0, 10.46, 41.86], [0.0, 8.51, 41.82], [1.6, 7.94, 40.97], [1.6, 6.04, 40.94], [1.6, 8.56, 39.19], [1.6, 10.46, 39.16], [0.0, 5.99, 38.31], [0.0, 7.94, 38.27], [0.0, 10.46, 36.44], [0.0, 8.51, 36.4], [1.6, 7.94, 35.55], [1.6, 6.04, 35.52], [1.6, 8.56, 33.77], [1.6, 10.46, 33.74], [0.0, 5.99, 32.89], [0.0, 7.94, 32.85], [0.0, 10.41, 31.07], [0.0, 8.46, 30.98], [1.6, 7.93, 30.1], [1.6, 6.05, 29.92], [1.6, 8.7, 28.38], [1.6, 10.58, 28.44], [0.0, 6.3, 27.1], [0.0, 8.23, 27.44], [-0.0, 5.26, 46.99], [0.0, 3.46, 47.19], [1.6, 2.91, 46.45], [1.6, 1.02, 46.35], [1.6, 3.53, 44.6], [1.6, 5.41, 44.53], [0.0, 0.95, 43.72], [0.0, 2.92, 43.7], [0.0, 5.42, 41.86], [0.0, 3.47, 41.82], [1.6, 2.9, 40.97], [1.6, 1.0, 40.94], [1.6, 3.52, 39.19], [1.6, 5.42, 39.16], [0.0, 0.94, 38.31], [0.0, 2.9, 38.27], [0.0, 5.42, 36.44], [0.0, 3.47, 36.4], [1.6, 2.9, 35.55], [1.6, 1.0, 35.52], [1.6, 3.52, 33.77], [1.6, 5.42, 33.74], [0.0, 0.94, 32.89], [0.0, 2.9, 32.85], [0.0, 5.44, 30.93], [0.0, 3.47, 30.95], [1.6, 2.94, 30.06], [1.6, 1.03, 29.95], [1.6, 3.58, 28.25], [1.6, 5.55, 28.0], [0.0, 0.78, 27.21], [0.0, 2.76, 27.47]], "largest_force_eV_per_A": 0.033}, "run_times": ["structure search with the learned potential PET-MAD and D3 (236 atoms): 671 s on 16 vCPUs (AMD EPYC).", "r²SCAN+rVV10 potentials and edges of a bulk crystal in our DFT code, 2 runs (6 to 8 atoms): 5 to 6 s each on 16 vCPUs (AMD EPYC, Intel Xeon).", "HSE06 band edges of a bulk crystal in our DFT code, 2 runs (6 to 8 atoms): 5 to 7 s each on 16 vCPUs (AMD EPYC).", "r²SCAN+rVV10 relaxation of a slab in our DFT code, 3 runs (108 to 236 atoms): 80 to 1,964 s each on 16 vCPUs (AMD EPYC, Intel Xeon).", "r²SCAN+rVV10 single point of a slab in our DFT code (236 atoms): 524 s on 60 vCPUs (Intel Xeon).", "r²SCAN+rVV10 single point of a slab in our DFT code, 2 runs (108 to 128 atoms): 114 to 144 s each on 16 vCPUs (AMD EPYC, Intel Xeon)."]}